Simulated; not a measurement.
{"series": "Core-level shifts of Y in anatase TiO₂", "what_changes": "its site, its partner and the charge", "about": "These values are gathered from the members' own records, and the series may have further members that aren't given here. A pair of members is compared in the methods that have both. The methods disagree on it if two put it in opposite orders, each by more than any stated margin, and it's otherwise too close to tell if one is within that margin. Signs are counted likewise. A percentage is null where the mean size is within the margin. Agreement between methods doesn't show that they're right.", "quantities": [{"quantity": "its Y 3d shift, against the line of Y_Ti(-1) in the same crystal, in eV", "methods_and_checks": ["Each is a ΔSCF shift in VASP, with a whole core hole, on r²SCAN's structure in a cell of 162 sites, and is positive for a higher binding energy. A small v is a vacancy. This method missed its lab check: r²SCAN's shifts of hosts' atoms were a mean 56% off those measured for the same bonds at surfaces, at interfaces and in films, mostly too large at charged defects and too small at neutral ones, and its shifts of guests were 89% off. That of Si–H in silicon had the wrong sign, and no metal's line was checked."], "members": [{"member": "Al_Ti–Y_Ti(-2)", "note": "The Y has 6 O at 2.10 to 2.25 Å.", "r²SCAN": -0.03, "HSE06": -0.04, "PBEsol": -0.03}, {"member": "Al_Ti–Y_Ti(0)", "note": "The Y has 6 O at 2.11 to 2.28 Å.", "r²SCAN": 0.78, "HSE06": 0.83, "PBEsol": 0.72}, {"member": "F_O–Y_Ti(0)", "note": "The Y has 5 O at 2.12 to 2.23 Å and 1 F at 2.25 Å.", "r²SCAN": 0.5, "HSE06": 0.53, "PBEsol": 0.46}, {"member": "Mg_Ti–Y_Ti(-1)", "note": "The Y has 6 O at 2.12 to 2.27 Å.", "r²SCAN": 0.78, "HSE06": 0.82, "PBEsol": 0.71}, {"member": "Y_Ti–H_i(0)", "note": "The Y has 6 O at 2.11 to 2.29 Å.", "r²SCAN": 0.37, "HSE06": 0.39, "PBEsol": 0.34}], "agreement": {"margin": 0.1, "all methods": {"on_each_member's_sign": {"agree": 4, "disagree": 0, "too_close_to_tell": 1}, "on_each_pair's_order": {"agree": 9, "disagree": 0, "too_close_to_tell": 1}}, "HSE06 against r²SCAN": {"on_each_member's_sign": {"agree": 4, "disagree": 0, "too_close_to_tell": 1}, "on_each_pair's_order": {"agree": 9, "disagree": 0, "too_close_to_tell": 1}, "mean_difference": 0.026, "mean_absolute_difference_as_percent_of_the_mean_size": 6.1, "mean_absolute_difference_in_changes_between_members_as_percent_of_their_mean_size": 6.9}, "PBEsol against r²SCAN": {"on_each_member's_sign": {"agree": 4, "disagree": 0, "too_close_to_tell": 1}, "on_each_pair's_order": {"agree": 9, "disagree": 0, "too_close_to_tell": 1}, "mean_difference": -0.04, "mean_absolute_difference_as_percent_of_the_mean_size": 8.1, "mean_absolute_difference_in_changes_between_members_as_percent_of_their_mean_size": 8.4}}}]}